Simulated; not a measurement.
{"material": "Pa-3 PdAs₂(111) on P-3m1 La₂O₂Se(0001)", "family": "metals on semiconductors and insulators", "design": {"substrate": "La2O2Se", "film": "PdAs2", "fit": 1}, "method": "One abrupt interface between two stoichiometric slabs in vacuum, at 0 K, with the film strained to the substrate. Indices are on the axes of each space group's standard setting. Each crystal was relaxed beforehand in r²SCAN+rVV10 in VASP. The learned potential PET-MAD ranked its faces and endings, and with D3 chose the arrangement, and but for magnetic metals and some other magnets set the film's thinning and inner displacements and each slab's far face, which DFT holds as they are. r²SCAN+rVV10 in our DFT code (PAW, 480 eV, dipole correction) relaxed up to 6 Å on each side of the interface, and the same atoms of each slab alone, for up to three pairs of endings. The values are those of the pair with the highest work of separation less the cost of its two cuts, which is the potential's less what the bare slabs gain in DFT. Band edges are those of the unstrained bulk crystals in HSE06, plus any spin–orbit shift from r²SCAN in VASP, lined up by the atoms' potentials in each slab's middle, and followed to the interface along any field there.", "check_against_measurements": {"summary": "The barriers were compared with published measurements on 249 pairs, whatever face was measured and with a pair's two barriers related by its measured gap, and were 0.45 eV off for electrons and 0.53 for holes (root mean square), with the largest misses on wide gaps. Their differences between two substrates under one metal beat predicting none, though for electrons only narrowly without the gaps of over 5 eV, but those between two metals on one substrate didn't: they were 0.44 eV off against 0.38, though 70% of those measured at 0.2 eV or more had the right sign. The works were compared with those of 62 pairs, mostly from liquid drops on ceramics or glass and then raised by 28% (the median by which the solid metals' calculated surface energies exceed their liquids' measured surface tensions), and were 0.76 J/m² too high on average, most of all on nitrides, SiC and diamond, and their differences were worse than predicting none (1.04 against 0.54 J/m²). The dipole is unchecked. Where two metals' barriers were calculated to differ by 0.65 eV or more, the measured difference was typically a third of that, so a ranking of metals is the calculation's, and may not hold in real contacts. The 25 electron barriers that were calculated at 0.6 eV or less, with 1.5 eV or more for holes, were 0.5 eV too low on average. About a fifth of the library was added after this comparison: most of its magnets, ordered alloys and semimetals, every crystal of over 24 atoms, and those with Pr, Nd or a noble gas. Eleven electron barriers with those metals, seven of them Cr's, were then 0.77 eV off, or 0.43 without Cr on BN, which was 2.2 eV too low. Three more were stopped unfinished.", "properties": {"electron barrier": {"bar": "missed, with an error in a change of substrate of 0.63 eV, against a bar of 0.40 and 1.31 for predicting no change", "least_change_taken_as_resolved": "0.65 eV"}, "hole barrier": {"bar": "missed, with an error in a change of substrate of 0.80 eV, against a bar of 0.40 and 1.71 for predicting no change", "least_change_taken_as_resolved": "0.8 eV"}}, "failed": {"a barrier's change between two metals on one substrate": "an error of 0.44 eV, against a bar of 0.40 and 0.38 for predicting no change", "work of separation": "an error in a change of 1.04 J/m², against a bar of 0.45 and 0.54 for predicting no change"}}, "known_limit": "Against measurements of liquid metals on crystals with a gap, this method's works of separation did worse than predicting no change. They are those of ideal, clean faces, and can be many times the measured ones, above all on diamond, SiC and nitrides.", "warnings": ["Nothing tests how far the two crystals would react in time, or whether this interface could be grown. Other faces, endings or oxygen contents can give very different values."], "substrate": {"formula": "La2O2Se", "space_group": "P-3m1", "lattice_lengths_A": [4.074, 4.074, 7.153], "face": "(0001)", "cells_in_the_ending": 1, "outer_planes_before_relaxing": "O, La at 0.6 Å, Se at 2.7 Å", "on_the_relaxed_bare_face": "each element's outermost atom lies at a depth of 0.0 Å for O, 0.6 Å for La and 2.6 Å for Se", "hse06_gap_eV": 3.26, "r2scan_rvv10_gap_without_spin_orbit_coupling_eV": 2.71, "spin_orbit_coupling_included": true, "bare_ionisation_energy_eV": 4.8, "bare_electron_affinity_eV": 1.54}, "film": {"formula": "PdAs2", "space_group": "Pa-3", "lattice_lengths_A": [6.01, 6.01, 6.01], "face": "(111)", "cells_in_the_ending": 1, "outer_planes_before_relaxing": "As, Pd₄ at 0.5 Å, As at 1.0 Å, As₃ at 1.9 Å", "on_the_relaxed_bare_face": "each element's outermost atom lies at a depth of 0.0 Å for As and 0.7 Å for Pd", "note": "The lattice lengths are the unstrained crystal's, and the bare levels the strained film's.", "bare_work_function_eV": 4.49}, "fit": "1 cell of PdAs₂(111) on 4 of La₂O₂Se(0001), with [01-1] along [11-20], in 57.5 Å² and 108 atoms; the film is strained by −4.1% and −4.1% in the plane and +4.1% along its normal", "values": {"electron_barrier_eV": 1.75, "hole_barrier_eV": 1.51, "work_of_separation_J_per_m2": 1.27, "shortest_distance_across_A": 2.16, "interface_dipole_eV": 1.2}, "standard_errors": {}, "definitions": {"electron_barrier_eV": "The substrate's conduction edge less the Fermi level.", "hole_barrier_eV": "The Fermi level less the substrate's valence edge.", "work_of_separation_J_per_m2": "The energy to part the interface into two relaxed slabs, with the film still strained.", "shortest_distance_across_A": "The shortest distance between an atom of the substrate and one of the film.", "interface_dipole_eV": "How far joining raises the film's levels against the substrate's, from where a common vacuum level puts them."}, "search": ["the learned potential PET-MAD, with D3's dispersion, relaxed 48 placings of 3 pairs of endings, and has a work of separation of 1.40 J/m² for this one", "La₂O₂Se ends, before relaxing and in one cell of its face, in O, La at 0.6 Å, Se at 2.7 Å", "PdAs₂ ends, before relaxing and in one cell of its face, in As, Pd₄ at 0.5 Å, As at 1.0 Å, As₃ at 1.9 Å"], "other_endings": ["in the same DFT with PdAs₂ ending in As₃, As at 0.8 Å, Pd₄ at 1.3 Å, As at 1.9 Å, which ranks 0.45 J/m² behind: electron barrier 2.10 eV, hole barrier 1.16 eV, dipole +1.25 eV and work of separation 0.93 J/m², with a bare work function of 4.89 eV for PdAs₂ and As–O nearest across (its joined cell's furthest atom, of As, moved 1.12 Å; less sure, for a rearranged bare slab)", "in the same DFT with PdAs₂ ending in As₃, As₃ at 0.8 Å, As at 1.6 Å, Pd₄ at 2.1 Å, which ranks 0.78 J/m² behind: electron barrier 2.20 eV, hole barrier 1.06 eV, dipole +1.36 eV and work of separation 0.50 J/m², with a bare work function of 5.10 eV for PdAs₂ and As–O nearest across (its joined cell's furthest atom, of As, moved 1.22 Å; less sure, for a rearranged joined cell)"], "bonding": "shortest distance across 2.16 Å (Pd–O, the film's atom first); contacts within 1.17 times their covalent radii and 0.7 Å of both atoms' shortest: Pd–O 7.0 per nm² at 2.16–2.22 Å, As–La 7.0 per nm² at 3.16–3.31 Å", "structure": {"cell_A": [[8.148, 0.0, 0.0], [-4.074, 7.056, 0.0], [0.0, 0.0, 48.0]], "symbols": "O La Se La O O La Se La O O La Se La O O La Se La O O La Se La O O La Se La O O La Se La O O La Se La O O La Se La O O La Se La O O La Se La O O La Se La O As As As As As As As Pd Pd Pd Pd As As As As As As As As Pd Pd Pd Pd As As As As As As As As Pd Pd Pd Pd As As As As As As As As Pd Pd Pd Pd As", "substrate_atoms": 60, "positions_from_the_learned_potential_A": [[-0.0, 2.35, 6.64], [2.03, 1.18, 7.19], [-0.0, 0.0, 9.27], [-0.0, 2.35, 11.34], [2.04, 1.18, 11.97], [-0.0, 2.35, 13.74], [2.04, 1.18, 14.37], [0.0, 0.0, 16.43], [-0.0, 2.35, 18.49], [2.04, 1.18, 19.12], [-0.0, 2.35, 20.89], [2.03, 1.18, 21.52], [8.12, 0.02, 23.57], [0.02, 2.38, 25.67], [2.05, 1.07, 26.14], [-2.04, 5.88, 6.64], [-0.0, 4.7, 7.19], [-2.04, 3.53, 9.27], [-2.04, 5.88, 11.34], [-0.0, 4.7, 11.97], [-2.04, 5.88, 13.74], [-0.0, 4.7, 14.37], [-2.04, 3.53, 16.43], [-2.04, 5.88, 18.49], [-0.0, 4.7, 19.12], [-2.04, 5.88, 20.89], [-0.0, 4.71, 21.52], [6.1, 3.5, 23.57], [-2.04, 5.88, 25.57], [-0.1, 4.75, 26.14], [4.07, 2.35, 6.64], [6.11, 1.18, 7.19], [4.07, 0.0, 9.27], [4.07, 2.35, 11.34], [6.11, 1.18, 11.97], [4.07, 2.35, 13.74], [6.11, 1.18, 14.37], [4.07, -0.0, 16.43], [4.07, 2.35, 18.49], [6.11, 1.18, 19.12], [4.07, 2.35, 20.89], [6.11, 1.18, 21.52], [4.1, 0.01, 23.57], [4.04, 2.36, 25.68], [6.11, 1.17, 26.14], [2.04, 5.88, 6.64], [4.07, 4.7, 7.19], [2.04, 3.53, 9.27], [2.04, 5.88, 11.34], [4.07, 4.7, 11.97], [2.04, 5.88, 13.74], [4.07, 4.7, 14.37], [2.04, 3.53, 16.43], [2.04, 5.88, 18.49], [4.07, 4.7, 19.12], [2.04, 5.88, 20.89], [4.07, 4.71, 21.52], [2.03, 3.53, 23.61], [2.05, 5.85, 25.67], [4.16, 4.77, 26.14], [0.52, 1.1, 41.35], [4.91, 3.44, 41.35], [0.69, 6.07, 41.36], [-1.0, 2.87, 40.41], [4.14, 1.24, 40.42], [2.98, 6.51, 40.42], [-2.03, 5.89, 40.06], [6.11, 1.19, 38.9], [4.13, 4.66, 39.17], [0.02, 4.79, 39.17], [1.96, 1.17, 39.17], [2.04, 3.54, 38.57], [0.94, 6.49, 37.65], [0.03, 1.11, 37.65], [5.15, 3.02, 37.66], [3.05, 0.58, 36.94], [4.1, 5.89, 36.94], [-1.03, 4.15, 36.94], [2.04, 3.54, 36.1], [-2.04, 5.89, 35.5], [-0.0, 2.37, 35.51], [4.07, 2.37, 35.5], [2.04, 5.89, 35.5], [6.11, 1.19, 34.91], [5.05, 4.17, 34.09], [-0.01, 5.84, 34.09], [1.07, 0.62, 34.09], [3.09, 5.28, 33.31], [0.01, 3.59, 33.31], [3.01, 1.76, 33.31], [6.11, 1.19, 32.49], [2.04, 3.54, 31.9], [4.07, 0.02, 31.89], [8.14, 0.0, 31.89], [-2.02, 3.54, 31.89], [-2.04, 5.89, 31.26], [0.97, 1.81, 30.48], [4.07, 3.48, 30.48], [1.08, 5.33, 30.47], [-1.01, 2.91, 29.64], [4.11, 1.21, 29.63], [3.02, 6.5, 29.63], [-2.04, 5.89, 28.85], [6.12, 1.2, 28.28], [4.1, 4.63, 28.34], [0.06, 4.76, 28.33], [1.96, 1.2, 28.33], [2.04, 3.54, 27.78]], "relaxed_positions_A": [[-0.0, 2.35, 6.64], [2.03, 1.18, 7.19], [-0.0, 0.0, 9.27], [0.0, 2.35, 11.34], [2.04, 1.18, 11.97], [0.0, 2.35, 13.74], [2.04, 1.18, 14.37], [0.0, 0.0, 16.43], [0.0, 2.35, 18.49], [2.04, 1.18, 19.12], [0.0, 2.35, 20.89], [2.04, 1.18, 21.53], [8.13, 0.02, 23.58], [0.02, 2.38, 25.67], [2.03, 1.07, 26.15], [-2.04, 5.88, 6.64], [-0.0, 4.7, 7.19], [-2.04, 3.53, 9.27], [-2.04, 5.88, 11.34], [0.0, 4.7, 11.97], [-2.04, 5.88, 13.74], [0.0, 4.7, 14.37], [-2.04, 3.53, 16.43], [-2.04, 5.88, 18.49], [0.0, 4.7, 19.12], [-2.04, 5.88, 20.89], [-0.0, 4.7, 21.53], [6.11, 3.5, 23.58], [-2.04, 5.88, 25.58], [-0.1, 4.76, 26.15], [4.07, 2.35, 6.64], [6.11, 1.18, 7.19], [4.07, 0.0, 9.27], [4.07, 2.35, 11.34], [6.11, 1.18, 11.97], [4.07, 2.35, 13.74], [6.11, 1.18, 14.37], [4.07, 0.0, 16.43], [4.07, 2.35, 18.49], [6.11, 1.18, 19.12], [4.07, 2.35, 20.89], [6.11, 1.18, 21.52], [4.1, 0.01, 23.58], [4.04, 2.36, 25.67], [6.11, 1.18, 26.13], [2.04, 5.88, 6.64], [4.07, 4.7, 7.19], [2.04, 3.53, 9.27], [2.04, 5.88, 11.34], [4.07, 4.7, 11.97], [2.04, 5.88, 13.74], [4.07, 4.7, 14.37], [2.04, 3.53, 16.43], [2.04, 5.88, 18.49], [4.07, 4.7, 19.12], [2.04, 5.88, 20.89], [4.07, 4.71, 21.53], [2.04, 3.53, 23.6], [2.05, 5.86, 25.67], [4.16, 4.76, 26.15], [0.53, 1.1, 41.36], [4.92, 3.44, 41.36], [0.69, 6.07, 41.36], [-1.0, 2.87, 40.42], [4.15, 1.24, 40.42], [2.98, 6.51, 40.42], [-2.03, 5.89, 40.07], [6.12, 1.19, 38.9], [4.14, 4.66, 39.18], [0.03, 4.79, 39.17], [1.97, 1.17, 39.17], [2.05, 3.54, 38.58], [0.94, 6.49, 37.66], [0.04, 1.11, 37.66], [5.15, 3.01, 37.66], [3.05, 0.58, 36.94], [4.1, 5.89, 36.94], [-1.02, 4.15, 36.94], [2.04, 3.54, 36.1], [-2.03, 5.89, 35.51], [0.01, 2.36, 35.51], [4.08, 2.36, 35.51], [2.05, 5.89, 35.51], [6.12, 1.19, 34.91], [5.06, 4.16, 34.09], [-0.0, 5.84, 34.09], [1.07, 0.62, 34.09], [3.1, 5.27, 33.31], [0.02, 3.59, 33.33], [3.01, 1.76, 33.32], [6.11, 1.19, 32.5], [2.04, 3.54, 31.9], [4.07, 0.03, 31.89], [8.14, 0.0, 31.88], [-2.02, 3.54, 31.9], [-2.02, 5.89, 31.3], [0.97, 1.82, 30.48], [4.07, 3.46, 30.48], [1.09, 5.33, 30.48], [-1.02, 2.91, 29.67], [4.11, 1.2, 29.64], [3.02, 6.51, 29.64], [-2.03, 5.88, 28.89], [6.13, 1.21, 28.29], [4.1, 4.64, 28.37], [0.03, 4.74, 28.36], [1.98, 1.18, 28.36], [2.04, 3.53, 27.82]], "largest_force_eV_per_A": 0.041}, "run_times": ["structure search with the learned potential PET-MAD and D3 (108 atoms): 235 s on 16 vCPUs (AMD EPYC).", "r²SCAN+rVV10 potentials and edges of a bulk crystal in our DFT code (5 atoms): 5 s on 16 vCPUs (AMD EPYC).", "HSE06 band edges of a bulk crystal in our DFT code (5 atoms): 7 s on 16 vCPUs (AMD EPYC).", "r²SCAN+rVV10 relaxation of a slab in our DFT code, 7 runs (48 to 108 atoms): 58 to 1,255 s each on 16 vCPUs (Intel Xeon).", "r²SCAN+rVV10 single point of a slab in our DFT code, 7 runs (48 to 108 atoms): 105 to 1,338 s each on 16 vCPUs (Intel Xeon)."]}